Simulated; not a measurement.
{"material": "P6/mmm ThNi₂(0001) on P2/c ScTaO₄(010)", "family": "metals on semiconductors and insulators", "design": {"substrate": "ScTaO4", "film": "ThNi2", "fit": 1}, "method": "One abrupt interface between two stoichiometric slabs in vacuum, at 0 K, with the film strained to the substrate. Indices are on the axes of each space group's standard setting. Each crystal was relaxed beforehand in r²SCAN+rVV10 in VASP. The learned potential PET-MAD ranked its faces and endings, and with D3 chose the arrangement, and but for magnetic metals and some other magnets set the film's thinning and inner displacements and each slab's far face, which DFT holds as they are. r²SCAN+rVV10 in our DFT code (PAW, 480 eV, dipole correction) relaxed up to 6 Å on each side of the interface, and the same atoms of each slab alone, for up to three pairs of endings. The values are those of the pair with the highest work of separation less the cost of its two cuts, which is the potential's less what the bare slabs gain in DFT. That pair's bare film is then compared, by its shape, with a table, made once beforehand, of the substrates that this library's calculations relaxed for the same cut of its face. Here the most like of them lies clearly above the lowest in a cell that tiles this one, of those with no more paired anions. So the film is also started from that lowest slab, strained to fit, and relaxed and run in the same way as the search's. It ends 0.13 J/m² lower, so the work of separation, the film's bare levels and the dipole are that film's. Band edges are those of the unstrained bulk crystals in HSE06, plus any spin–orbit shift, lined up by the atoms' potentials in each slab's middle, and followed to the interface along any field there. The spin–orbit shifts of ScTaO₄ are from r²SCAN in VASP.", "check_against_measurements": {"summary": "The barriers were compared with published measurements on 249 pairs, whatever face was measured and with a pair's two barriers related by its measured gap, and were 0.45 eV off for electrons and 0.53 for holes (root mean square), with the largest misses on wide gaps. Their differences between two substrates under one metal beat predicting none, though for electrons only narrowly without the gaps of over 5 eV, but those between two metals on one substrate didn't: they were 0.44 eV off against 0.38, though 70% of those measured at 0.2 eV or more had the right sign. The works were compared with those of 62 pairs, mostly from liquid drops on ceramics or glass and then raised by 28% (the median by which the solid metals' calculated surface energies exceed their liquids' measured surface tensions), and were 0.76 J/m² too high on average, most of all on nitrides, SiC and diamond, and their differences were worse than predicting none (1.04 against 0.54 J/m²). The dipole is unchecked. Where two metals' barriers were calculated to differ by 0.65 eV or more, the measured difference was typically a third of that, so a ranking of metals is the calculation's, and may not hold in real contacts. The 25 electron barriers that were calculated at 0.6 eV or less, with 1.5 eV or more for holes, were 0.5 eV too low on average. About a fifth of the library was added after this comparison: most of its magnets, ordered alloys and semimetals, every crystal of over 24 atoms, and those with Pr, Nd or a noble gas. Eleven electron barriers with those metals, seven of them Cr's, were then 0.77 eV off, or 0.43 without Cr on BN, which was 2.2 eV too low. Three more were stopped unfinished.", "properties": {"electron barrier": {"bar": "missed, with an error in a change of substrate of 0.63 eV, against a bar of 0.40 and 1.31 for predicting no change", "least_change_taken_as_resolved": "0.65 eV"}, "hole barrier": {"bar": "missed, with an error in a change of substrate of 0.80 eV, against a bar of 0.40 and 1.71 for predicting no change", "least_change_taken_as_resolved": "0.8 eV"}}, "failed": {"a barrier's change between two metals on one substrate": "an error of 0.44 eV, against a bar of 0.40 and 0.38 for predicting no change", "work of separation": "an error in a change of 1.04 J/m², against a bar of 0.45 and 0.54 for predicting no change"}}, "known_limit": "Against measurements of liquid metals on crystals with a gap, this method's works of separation did worse than predicting no change. They are those of ideal, clean faces, and can be many times the measured ones, above all on diamond, SiC and nitrides.", "warnings": ["Nothing tests how far the two crystals would react in time, or whether this interface could be grown. Other faces, endings or oxygen contents can give very different values."], "caution": "Some of these results are doubtful; see the notes after them.", "substrate": {"formula": "ScTaO4", "space_group": "P2/c", "lattice_lengths_A": [4.803, 5.675, 5.108], "face": "(010)", "cells_in_the_ending": 1, "outer_planes_before_relaxing": "O₂, Sc at 0.4 Å, Ta at 1.2 Å, O₂ at 1.6 Å", "on_the_relaxed_bare_face": "each element's outermost atom lies at a depth of 0.0 Å for O, 0.6 Å for Sc and 1.1 Å for Ta", "hse06_gap_eV": 5.79, "r2scan_rvv10_gap_without_spin_orbit_coupling_eV": 4.66, "spin_orbit_coupling_included": true, "bare_ionisation_energy_eV": 8.1, "bare_electron_affinity_eV": 2.32}, "film": {"formula": "ThNi2", "space_group": "P6/mmm", "lattice_lengths_A": [4.066, 4.066, 3.759], "face": "(0001)", "cells_in_the_ending": 1, "outer_planes_before_relaxing": "Ni₂, Th at 1.9 Å", "on_the_relaxed_bare_face": "each element's outermost atom lies at a depth of 0.0 Å for Ni and 1.6 Å for Th", "note": "The lattice lengths are the unstrained crystal's, and the bare levels the strained film's.", "bare_work_function_eV": 4.83}, "fit": "5 cells of ThNi₂(0001) on 3 of ScTaO₄(010), with [1-100] along [10-1], in 73.6 Å² and 204 atoms; the film is strained by +4.6% and −1.8% in the plane and −1.8% along its normal", "values": {"electron_barrier_eV": 1.49, "hole_barrier_eV": 4.3, "work_of_separation_J_per_m2": 1.15, "shortest_distance_across_A": 1.9, "interface_dipole_eV": 1.03}, "standard_errors": {}, "definitions": {"electron_barrier_eV": "The substrate's conduction edge less the Fermi level.", "hole_barrier_eV": "The Fermi level less the substrate's valence edge.", "work_of_separation_J_per_m2": "The energy to part the interface into two relaxed slabs, with the film still strained.", "shortest_distance_across_A": "The shortest distance between an atom of the substrate and one of the film.", "interface_dipole_eV": "How far joining raises the film's levels against the substrate's, from where a common vacuum level puts them."}, "search": ["the learned potential PET-MAD, with D3's dispersion, relaxed 32 placings of 2 pairs of endings, and has a work of separation of 1.25 J/m² for this one, against its own bare slabs", "ScTaO₄ ends, before relaxing and in one cell of its face, in O₂, Sc at 0.4 Å, Ta at 1.2 Å, O₂ at 1.6 Å", "ThNi₂ ends, before relaxing and in one cell of its face, in Ni₂, Th at 1.9 Å"], "other_endings": ["with ThNi₂ ending in Th, Ni₂ at 1.9 Å, the search's own cells rank 0.09 J/m² behind in the same DFT, and that pair was taken no further"], "bonding": "shortest distance across 1.90 Å (Ni–O, the film's atom first); contacts within 1.17 times their covalent radii and 0.7 Å of both atoms' shortest: Ni–O 8.2 per nm² at 1.90–1.97 Å, Ni–Sc 4.1 per nm² at 2.67–2.84 Å", "structure": {"cell_A": [[4.933, 5.107, 0.0], [-9.477, 5.107, 0.0], [0.0, 0.0, 50.4]], "symbols": "O O Sc Ta O O O O Ta Sc O O O O Sc Ta O O O O Ta Sc O O O O Sc Ta O O O O Ta Sc O O O O Sc Ta O O O O Ta Sc O O O O Sc Ta O O O O Ta Sc O O O O Sc Ta O O O O Ta Sc O O O O Sc Ta O O O O Ta Sc O O O O Sc Ta O O O O Ta Sc O O O O Sc Ta O O O O Ta Sc O O O O Sc Ta O O O O Ta Sc O O O O Sc Ta O O O O Ta Sc O O O O Sc Ta O O O O Ta Sc O O Th Ni Ni Th Ni Ni Th Ni Ni Th Ni Ni Th Ni Ni Th Ni Ni Th Ni Ni Th Ni Ni Th Ni Ni Th Ni Ni Th Ni Ni Th Ni Ni Th Ni Ni Th Ni Ni Th Ni Ni Th Ni Ni Th Ni Ni Th Ni Ni Th Ni Ni Th Ni Ni", "substrate_atoms": 144, "positions_from_the_learned_potential_A": [[-3.38, 7.39, 7.32], [-1.11, 5.39, 7.32], [-4.71, 3.84, 7.93], [-2.25, 6.39, 8.41], [-8.17, 4.84, 8.95], [-1.13, 7.94, 8.94], [-1.2, 5.4, 10.1], [-3.28, 7.38, 10.09], [-7.11, 3.83, 10.56], [0.16, 6.38, 11.31], [-0.93, 8.13, 11.71], [-8.35, 4.64, 11.71], [-3.49, 7.18, 12.99], [-0.99, 5.59, 12.99], [-4.71, 3.83, 13.34], [-2.24, 6.38, 14.17], [-8.13, 4.78, 14.58], [-1.15, 7.99, 14.58], [-1.22, 5.43, 15.77], [-3.26, 7.33, 15.77], [-7.11, 3.83, 16.18], [0.16, 6.38, 17.01], [-0.93, 8.14, 17.36], [-8.35, 4.62, 17.36], [-3.49, 7.18, 18.66], [-0.99, 5.59, 18.66], [-4.71, 3.83, 19.02], [-2.24, 6.38, 19.84], [-8.13, 4.78, 20.25], [-1.15, 7.99, 20.25], [-1.22, 5.43, 21.45], [-3.26, 7.33, 21.45], [-7.11, 3.83, 21.86], [0.16, 6.38, 22.68], [-0.93, 8.14, 23.04], [-8.35, 4.62, 23.04], [-3.49, 7.19, 24.32], [-0.98, 5.58, 24.33], [-4.7, 3.83, 24.65], [-2.24, 6.38, 25.46], [-8.14, 4.8, 25.91], [-1.16, 7.99, 25.89], [-1.21, 5.44, 27.11], [-3.28, 7.34, 27.08], [-2.17, 8.93, 27.49], [0.16, 6.35, 28.24], [-0.93, 8.05, 28.6], [-8.34, 4.63, 28.69], [1.29, 2.29, 7.32], [-5.92, 5.39, 7.32], [-4.58, 8.94, 7.93], [-7.05, 6.39, 8.41], [1.44, 4.84, 8.95], [-5.93, 7.94, 8.94], [-6.01, 5.4, 10.1], [1.39, 2.27, 10.09], [2.5, 3.83, 10.56], [-4.64, 6.38, 11.31], [-5.73, 8.13, 11.71], [1.25, 4.64, 11.71], [1.19, 2.07, 12.99], [-5.8, 5.59, 12.99], [-4.58, 8.94, 13.34], [-7.04, 6.38, 14.17], [1.48, 4.78, 14.58], [-5.95, 7.99, 14.58], [-6.02, 5.43, 15.77], [1.41, 2.23, 15.77], [2.5, 3.83, 16.18], [-4.64, 6.38, 17.01], [-5.73, 8.14, 17.36], [1.25, 4.62, 17.36], [1.19, 2.07, 18.66], [-5.8, 5.59, 18.66], [-4.58, 8.94, 19.02], [-7.04, 6.38, 19.84], [1.48, 4.78, 20.25], [-5.95, 7.99, 20.25], [-6.02, 5.43, 21.45], [1.41, 2.23, 21.45], [2.5, 3.83, 21.86], [-4.64, 6.38, 22.68], [-5.73, 8.14, 23.04], [1.25, 4.62, 23.04], [1.19, 2.09, 24.35], [-5.8, 5.6, 24.36], [-4.58, 8.94, 24.67], [-7.05, 6.4, 25.51], [1.46, 4.79, 25.98], [-5.95, 7.99, 25.97], [-6.04, 5.44, 27.14], [1.37, 2.26, 27.15], [2.48, 3.85, 27.57], [-4.64, 6.41, 28.2], [-5.92, 7.95, 28.78], [1.44, 4.84, 28.82], [-3.51, 2.29, 7.32], [3.69, 5.39, 7.32], [0.09, 3.84, 7.93], [2.55, 6.39, 8.41], [-3.36, 4.84, 8.95], [-1.26, 2.83, 8.94], [3.6, 5.4, 10.1], [-3.41, 2.27, 10.09], [-2.3, 3.83, 10.56], [0.03, 1.28, 11.31], [-1.06, 3.02, 11.71], [-3.55, 4.64, 11.71], [-3.62, 2.07, 12.99], [3.81, 5.59, 12.99], [0.1, 3.83, 13.34], [-2.37, 1.28, 14.17], [-3.33, 4.78, 14.58], [-1.28, 2.88, 14.58], [3.59, 5.43, 15.77], [-3.39, 2.23, 15.77], [-2.3, 3.83, 16.18], [0.03, 1.28, 17.01], [-1.06, 3.04, 17.36], [-3.55, 4.62, 17.36], [-3.62, 2.07, 18.66], [3.81, 5.59, 18.66], [0.1, 3.83, 19.02], [-2.37, 1.28, 19.84], [-3.33, 4.78, 20.25], [-1.28, 2.88, 20.25], [3.59, 5.43, 21.45], [-3.39, 2.23, 21.45], [-2.3, 3.83, 21.86], [0.03, 1.28, 22.68], [-1.06, 3.04, 23.04], [-3.55, 4.62, 23.04], [-3.62, 2.06, 24.36], [3.81, 5.58, 24.36], [0.1, 3.83, 24.67], [-2.36, 1.28, 25.51], [-3.33, 4.79, 25.9], [-1.3, 2.89, 25.9], [3.62, 5.42, 27.17], [-3.39, 2.23, 27.13], [-2.32, 3.84, 27.51], [0.07, 1.27, 28.36], [-1.05, 3.0, 28.62], [-3.56, 4.71, 28.61], [-2.66, 6.53, 43.08], [-1.0, 8.21, 41.56], [-3.26, 8.94, 41.56], [-2.67, 6.53, 39.56], [-1.01, 8.21, 37.79], [-3.27, 8.94, 37.79], [-2.67, 6.53, 35.95], [-1.05, 8.19, 34.24], [-3.31, 8.97, 34.22], [-2.58, 6.46, 32.49], [-1.1, 7.71, 30.47], [-3.22, 9.0, 30.44], [4.01, 4.49, 43.08], [0.74, 1.06, 41.56], [-1.52, 1.79, 41.56], [4.0, 4.48, 39.56], [0.73, 1.06, 37.79], [-1.53, 1.79, 37.79], [4.0, 4.49, 35.95], [0.53, 1.03, 33.79], [-1.52, 1.93, 34.51], [-5.4, 9.02, 32.11], [0.52, 1.26, 31.15], [-1.59, 1.27, 32.32], [-6.53, 5.51, 43.08], [-4.87, 7.19, 41.56], [2.35, 2.81, 41.56], [-6.54, 5.5, 39.56], [-4.88, 7.19, 37.79], [2.34, 2.81, 37.79], [-6.54, 5.51, 35.95], [-4.95, 7.14, 34.2], [2.21, 2.69, 34.12], [-6.51, 5.26, 32.14], [-4.48, 6.86, 30.79], [-6.93, 7.39, 30.34], [-3.72, 2.45, 43.08], [-2.06, 4.12, 41.56], [-4.32, 4.85, 41.56], [-3.74, 2.44, 39.56], [-2.07, 4.12, 37.79], [-4.33, 4.85, 37.79], [-3.73, 2.44, 35.95], [-2.05, 4.22, 34.27], [-4.36, 4.8, 34.21], [-3.93, 2.52, 32.12], [-1.5, 2.67, 30.42], [-3.49, 4.63, 30.53], [0.15, 3.47, 43.08], [1.81, 5.14, 41.56], [-0.45, 5.87, 41.56], [0.13, 3.46, 39.56], [1.79, 5.14, 37.79], [-0.46, 5.87, 37.79], [0.13, 3.46, 35.95], [2.02, 5.15, 34.05], [-0.28, 5.86, 34.23], [0.32, 3.73, 32.19], [2.12, 5.5, 30.47], [-1.12, 5.27, 30.66]], "relaxed_positions_A": [[-3.38, 7.39, 7.32], [-1.11, 5.39, 7.32], [-4.71, 3.84, 7.93], [-2.25, 6.39, 8.41], [-8.17, 4.84, 8.95], [-1.13, 7.94, 8.94], [-1.2, 5.4, 10.1], [-3.28, 7.38, 10.09], [-7.11, 3.83, 10.56], [0.16, 6.38, 11.31], [-0.93, 8.13, 11.71], [-8.35, 4.64, 11.71], [-3.49, 7.18, 12.99], [-0.99, 5.59, 12.99], [-4.71, 3.83, 13.34], [-2.24, 6.38, 14.17], [-8.13, 4.78, 14.58], [-1.15, 7.99, 14.58], [-1.22, 5.43, 15.77], [-3.26, 7.33, 15.77], [-7.11, 3.83, 16.18], [0.16, 6.38, 17.01], [-0.93, 8.14, 17.36], [-8.35, 4.62, 17.36], [-3.49, 7.18, 18.66], [-0.99, 5.59, 18.66], [-4.71, 3.83, 19.02], [-2.24, 6.38, 19.84], [-8.13, 4.78, 20.25], [-1.15, 7.99, 20.25], [-1.22, 5.43, 21.45], [-3.26, 7.33, 21.45], [-7.11, 3.83, 21.86], [0.16, 6.38, 22.68], [-0.93, 8.14, 23.04], [-8.35, 4.62, 23.04], [-3.49, 7.19, 24.32], [-0.99, 5.58, 24.32], [-4.7, 3.82, 24.68], [-2.26, 6.36, 25.48], [-8.13, 4.8, 25.9], [-1.16, 7.97, 25.89], [-1.21, 5.43, 27.11], [-3.29, 7.31, 27.1], [-2.17, 8.92, 27.48], [0.14, 6.39, 28.25], [-0.96, 8.08, 28.64], [-8.38, 4.53, 28.67], [1.29, 2.29, 7.32], [-5.92, 5.39, 7.32], [-4.58, 8.94, 7.93], [-7.05, 6.39, 8.41], [1.44, 4.84, 8.95], [-5.93, 7.94, 8.94], [-6.01, 5.4, 10.1], [1.39, 2.27, 10.09], [2.5, 3.83, 10.56], [-4.64, 6.38, 11.31], [-5.73, 8.13, 11.71], [1.25, 4.64, 11.71], [1.19, 2.07, 12.99], [-5.8, 5.59, 12.99], [-4.58, 8.94, 13.34], [-7.04, 6.38, 14.17], [1.48, 4.78, 14.58], [-5.95, 7.99, 14.58], [-6.02, 5.43, 15.77], [1.41, 2.23, 15.77], [2.5, 3.83, 16.18], [-4.64, 6.38, 17.01], [-5.73, 8.14, 17.36], [1.25, 4.62, 17.36], [1.19, 2.07, 18.66], [-5.8, 5.59, 18.66], [-4.58, 8.94, 19.02], [-7.04, 6.38, 19.84], [1.48, 4.78, 20.25], [-5.95, 7.99, 20.25], [-6.02, 5.43, 21.45], [1.41, 2.23, 21.45], [2.5, 3.83, 21.86], [-4.64, 6.38, 22.68], [-5.73, 8.14, 23.04], [1.25, 4.62, 23.04], [1.19, 2.09, 24.34], [-5.79, 5.6, 24.36], [-4.58, 8.94, 24.7], [-7.04, 6.41, 25.52], [1.45, 4.8, 25.95], [-5.94, 7.99, 25.97], [-6.05, 5.46, 27.17], [1.37, 2.25, 27.13], [2.46, 3.86, 27.57], [-4.67, 6.45, 28.3], [-5.95, 8.02, 28.81], [1.39, 4.85, 28.77], [-3.51, 2.29, 7.32], [3.69, 5.39, 7.32], [0.09, 3.84, 7.93], [2.55, 6.39, 8.41], [-3.36, 4.84, 8.95], [-1.26, 2.83, 8.94], [3.6, 5.4, 10.1], [-3.41, 2.27, 10.09], [-2.3, 3.83, 10.56], [0.03, 1.28, 11.31], [-1.06, 3.02, 11.71], [-3.55, 4.64, 11.71], [-3.62, 2.07, 12.99], [3.81, 5.59, 12.99], [0.1, 3.83, 13.34], [-2.37, 1.28, 14.17], [-3.33, 4.78, 14.58], [-1.28, 2.88, 14.58], [3.59, 5.43, 15.77], [-3.39, 2.23, 15.77], [-2.3, 3.83, 16.18], [0.03, 1.28, 17.01], [-1.06, 3.04, 17.36], [-3.55, 4.62, 17.36], [-3.62, 2.07, 18.66], [3.81, 5.59, 18.66], [0.1, 3.83, 19.02], [-2.37, 1.28, 19.84], [-3.33, 4.78, 20.25], [-1.28, 2.88, 20.25], [3.59, 5.43, 21.45], [-3.39, 2.23, 21.45], [-2.3, 3.83, 21.86], [0.03, 1.28, 22.68], [-1.06, 3.04, 23.04], [-3.55, 4.62, 23.04], [-3.61, 2.06, 24.34], [3.81, 5.58, 24.34], [0.1, 3.84, 24.69], [-2.36, 1.28, 25.52], [-3.32, 4.77, 25.88], [-1.3, 2.89, 25.89], [3.62, 5.42, 27.15], [-3.4, 2.23, 27.13], [-2.3, 3.83, 27.53], [0.1, 1.23, 28.37], [-1.04, 2.92, 28.59], [-3.61, 4.73, 28.57], [-2.6, 6.54, 43.1], [-0.94, 8.21, 41.58], [-3.2, 8.94, 41.58], [-2.61, 6.53, 39.58], [-0.95, 8.21, 37.82], [-3.21, 8.94, 37.81], [-2.61, 6.53, 35.97], [-0.96, 8.19, 34.31], [-3.27, 8.91, 34.24], [-2.45, 6.54, 32.47], [-1.02, 7.77, 30.53], [-3.25, 8.88, 30.44], [4.07, 4.49, 43.1], [0.8, 1.06, 41.58], [-1.46, 1.79, 41.58], [4.06, 4.49, 39.58], [0.79, 1.06, 37.82], [-1.47, 1.79, 37.81], [4.06, 4.49, 35.97], [0.45, 0.96, 33.81], [-1.57, 2.12, 34.33], [-5.34, 8.96, 32.0], [0.51, 1.18, 31.12], [-1.62, 1.13, 32.25], [-6.47, 5.52, 43.1], [-4.81, 7.19, 41.58], [2.41, 2.81, 41.58], [-6.48, 5.51, 39.58], [-4.82, 7.19, 37.82], [2.4, 2.81, 37.81], [-6.48, 5.51, 35.97], [-4.91, 7.13, 34.14], [2.22, 2.64, 34.17], [-6.65, 5.26, 32.27], [-4.61, 6.48, 30.97], [-6.94, 7.3, 30.36], [-3.66, 2.45, 43.1], [-2.0, 4.13, 41.58], [-4.26, 4.86, 41.58], [-3.68, 2.45, 39.58], [-2.01, 4.13, 37.82], [-4.27, 4.85, 37.81], [-3.67, 2.45, 35.97], [-1.96, 4.38, 34.32], [-4.32, 4.83, 34.24], [-3.76, 2.77, 32.1], [-1.4, 2.67, 30.43], [-2.93, 4.74, 30.35], [0.2, 3.47, 43.1], [1.87, 5.15, 41.58], [-0.4, 5.88, 41.58], [0.19, 3.47, 39.58], [1.85, 5.15, 37.82], [-0.4, 5.88, 37.81], [0.19, 3.47, 35.97], [2.16, 5.14, 34.08], [-0.14, 5.89, 34.26], [0.4, 3.62, 32.28], [1.83, 5.56, 30.53], [-0.69, 5.37, 30.77]], "largest_force_eV_per_A": 0.058}, "notes_on_the_results": {"warnings": ["The joined cell has rearranged, moving an atom of Ni in ThNi₂ by 1.9 Å, and another search could end elsewhere.", "The joined cell is the search's own, and wasn't started again from the lower bare film, so it may not be the lowest. A lower one would have a higher work, and could have another line-up and dipole.", "The comparison with measurements had each search's own bare slabs and joined cell, so it doesn't test a work that is found this way."]}, "run_times": ["structure search with the learned potential PET-MAD and D3 (204 atoms): 522 s on 16 vCPUs (AMD EPYC).", "r²SCAN+rVV10 potentials and edges of a bulk crystal in our DFT code (12 atoms): 5 s on 16 vCPUs (AMD EPYC).", "HSE06 band edges of a bulk crystal in our DFT code (12 atoms): 11 s on 16 vCPUs (AMD EPYC).", "r²SCAN+rVV10 relaxation of a slab in our DFT code, 3 runs (144 to 204 atoms): 53 to 1,340 s each on 16 vCPUs (AMD EPYC, Intel Xeon).", "r²SCAN+rVV10 single point of a slab in our DFT code, 2 runs (204 atoms): 402 to 825 s each on 60 vCPUs (AMD EPYC, Intel Xeon).", "r²SCAN+rVV10 single point of a slab in our DFT code (144 atoms): 178 s on 16 vCPUs (AMD EPYC).", "r²SCAN+rVV10 relaxation of a slab in our DFT code, 2 runs (60 atoms): 247 to 348 s each on 16 vCPUs (AMD EPYC).", "r²SCAN+rVV10 single point of a slab in our DFT code, 2 runs (60 atoms): 367 to 510 s each on 16 vCPUs (AMD EPYC).", "r²SCAN+rVV10 relaxation of the film that starts from the table's slab in our DFT code (60 atoms): 428 s on 16 vCPUs (Intel Xeon).", "r²SCAN+rVV10 single point of the film that starts from the table's slab in our DFT code (60 atoms): 459 s on 16 vCPUs (Intel Xeon).", "HSE06 band edges of ScTaO₄, at listed points and over the zone, in our DFT code (12 atoms): 17 s on 16 vCPUs (AMD EPYC)."]}